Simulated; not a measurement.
{"formula": "Fr2KRhF6", "space_group": "Fm-3m", "property": "orbital make-up of the electronic states", "method": {"name": "r²SCAN, with Löwdin's projections of the states", "program": "our DFT code", "known_error": "In our tests on 61 crystals, our DFT code and VASP agreed within 0.05 eV on a centre and 1 point on a share nine times in ten, but another choice of orbitals often changes a share by 10 to 60% of itself, and typically moves a centre by 0.1 eV, or by 0.3 for an early metal's d and 0.7 for a metal's p."}, "notes": ["Our DFT code projects the states on free atoms' orbitals, made orthogonal by Löwdin's method, and our own script averages over energy, so counts and shares are approximate.", "A shell's centre is the mean energy of the middle 80% of its filled states, over all its element's atoms, and its marks are the means around their 10% and 90% points. Its count includes its share of the bonds, so a formally empty shell has one too.", "What a shell has below the lowest energy that is counted, as in the 2s bands of N, O and F, is left out, so its count can be short.", "Energies are from the valence-band top, and states are counted down to −12 eV, or −17 for K 3p. A shell may have gaps between its marks, so its centre is a mean and needn't be a level. Weight in a distant band can pull a mark far out, and the centre too.", "The shares of the highest filled and the lowest empty state are means over any states that are degenerate with them. Those within 0.3 eV can differ, since a flatter band nearby can outweigh that state.", "The rest of the states lies in shells that aren't named, such as most elements' outer s, or in no orbital, as between the atoms. Most metals' empty p shells aren't projected on, so their neighbours' counts and shares take in part of that weight.", "The values leave out spin–orbit coupling.", "The remaining notes are on the crystal's structure and ground state.", "Nearly all the compounds of Fr from which the hull is built are copies of like elements' compounds, so a missing competing phase is likelier than usual.", "In our tests on compounds of Rh, Ir, Pd, Pt or Au with oxygen or a halogen, the gap in r²SCAN was typically 30 to 50% narrower than HSE06's, which may itself be too wide.", "With spin–orbit coupling a gap in r²SCAN is usually too narrow, so it needn't be nearer the real one than the gap without."], "values": {"filled_shells": {"K 3p": {"electrons_per_atom": 6.0, "centre_eV": -12.33, "lower_mark_eV": -12.3, "upper_mark_eV": -12.3}, "Rh 4d": {"electrons_per_atom": 7.1, "centre_eV": -1.72, "lower_mark_eV": -5.7, "upper_mark_eV": 0.0}, "F 2p": {"electrons_per_atom": 5.7, "centre_eV": -3.87, "lower_mark_eV": -5.6, "upper_mark_eV": -2.6}}, "shares_within_0.3_eV_of_the_valence_band_top_percent": {"Rh 4d": 73, "F 2p": 25, "the rest": 2}, "shares_within_0.3_eV_of_the_conduction_band_bottom_percent": {"Rh 4d": 66, "F 2p": 28, "the rest": 6}, "shares_of_the_highest_filled_state_percent": {"Rh 4d": 73, "F 2p": 26, "the rest": 1}, "shares_of_the_lowest_empty_state_percent": {"Rh 4d": 66, "F 2p": 24, "the rest": 9}}, "structure": {"cell": {"a": 9.156}, "sites": [["Fr", "8c", 0.25, 0.25, 0.25], ["K", "4a", 0, 0, 0], ["Rh", "4b", 0.5, 0.5, 0.5], ["F", "24e", 0.2822, 0, 0]], "relaxed_in": "r²SCAN", "starting_structure": "a guess, made by putting other elements into another crystal's structure, with its cell estimated from like compounds, by learned potentials and a fit to DFT's volumes"}, "ground_state": {"method": "r²SCAN", "program": "our DFT code", "energy_above_hull_meV_per_atom": 0, "magnetic_order": "none"}, "notes_on_the_results": {"notes": ["The highest energy at which K 3p holds most of the states is −12.30 eV, and the next band begins 5.45 eV above that."]}, "run_times": {"this_property": ["Our DFT code, r²SCAN single point with density of states (10 atoms, 5×5×5 k-mesh, 11×11×11 k-mesh for the density of states): 8 s on 16 vCPUs (Intel Xeon)."]}}